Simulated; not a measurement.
{"formula": "Mg3CrN3", "space_group": "Cmcm", "property": "a calculation that gave no result", "of": {"calculation": "magnetocrystalline anisotropy", "settings": {"functional": "r2SCAN", "self-consistent": false}}, "method": {"name": "magnetocrystalline anisotropy, for the crystal as relaxed in r²SCAN", "program": "dft"}, "notes": ["The remaining notes are on the crystal's structure and ground state.", "r²SCAN can choose the wrong magnetic order, or give one to a crystal that really has none."], "caution": "The crystal's structure or ground state is in some doubt; see the notes after the results.", "structure": {"cell": {"a": 7.782, "b": 9.558, "c": 4.365}, "sites": [["Mg", "4c", 0, 0.1046, 0.25], ["Mg", "8g", 0.2251, 0.387, 0.25], ["Cr", "4c", 0, 0.6875, 0.25], ["N", "4c", 0, 0.8793, 0.25], ["N", "8g", 0.2066, 0.6167, 0.25]], "relaxed_in": "r²SCAN", "starting_structure": "a guess, made by putting other elements into another crystal's structure, and relaxing or resizing it with learned potentials"}, "ground_state": {"method": "r²SCAN", "program": "dft", "energy_above_hull_meV_per_atom": 88, "magnetic_order": "antiferromagnetic"}, "notes_on_the_results": {"notes": ["The anisotropy is not settled, since the spins' response to spin–orbit coupling could not be solved in second variation. Self-consistent runs, which don't need that response, weren't made.", "The remaining notes are on the crystal's structure and ground state.", "Learned potentials relaxed some other structures of this formula and put them higher, and DFT didn't calculate them, so one may still be lower.", "Without a U, the gap in r²SCAN of a compound with moments on an open d shell can be several times too narrow."]}, "run_times": {"this_calculation": ["r²SCAN single point with force-theorem magnetic anisotropy, stopped by an error (28 atoms, 54 k-points, spin-polarised): 55 s on 16 vCPUs (AMD EPYC).", "r²SCAN single point (28 atoms, 54 k-points, spin-polarised): 15 s on 16 vCPUs (AMD EPYC).", "pymatgen, Ewald sums of magnetic dipoles: 1 s on 4 vCPUs (AMD EPYC).", "Together these used 19 vCPU-minutes."]}}